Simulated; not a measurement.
{"material": "Cmcm CaPtO₃(110) on Pnma GdAlO₃(100)", "family": "junctions of semiconductors and insulators", "design": {"substrate": "GdAlO3", "film": "CaPtO3", "fit": 1}, "method": "One abrupt interface between two stoichiometric slabs in vacuum, at 0 K, with the film strained to the substrate. Indices are on the axes of each space group's standard setting. Each crystal was relaxed beforehand in r²SCAN+rVV10 in VASP. The learned potential PET-MAD ranked its faces and endings, and with D3 chose the arrangement, and but for magnetic metals and some other magnets set the film's thinning and inner displacements and each slab's far face, which DFT holds as they are. r²SCAN+rVV10 in our DFT code (PAW, 480 eV, dipole correction) relaxed up to 6 Å on each side of the interface, and the same atoms of each slab alone, for up to three pairs of endings. The values are those of the pair with the highest work of separation less the cost of its two cuts, which is the potential's less what the bare slabs gain in DFT. Band edges are those of the unstrained bulk crystals in HSE06, plus any spin–orbit shift from r²SCAN in VASP, lined up by the atoms' potentials in each slab's middle, and followed to the interface along any field there.", "check_against_measurements": {"summary": "The valence offsets were compared with published measurements on 103 pairs, whatever face was measured, and the conduction offsets on 40, many of them derived from measured gaps. They were 0.91 and 0.93 eV off (root mean square). Half of the valence offsets were within 0.38 eV, but 19 missed by over 1 eV, and the worst by 3.9 eV. Sorted afterwards, those with a face that is said to be made neutral by a partly filled plane, or with a warning of a field, did no better than predicting no change, and those with a gap of over 6 eV were about 1.2 eV off. The work and the dipole are unchecked. About a fifth of the library was added after this comparison: most of its magnets, ordered alloys and semimetals, every crystal of over 24 atoms, and those with Pr, Nd or a noble gas.", "properties": {"valence offset": {"bar": "missed, with a mean error in a change of 0.92 eV, against a bar of 0.35 and 1.76 for predicting no change", "least_change_taken_as_resolved": "0.95 eV"}, "conduction offset": {"bar": "missed, with a mean error in a change of 0.70 eV, against a bar of 0.35 and 1.42 for predicting no change", "least_change_taken_as_resolved": "0.95 eV"}}}, "known_limit": "Where our DFT code holds a lanthanide's 4f shell in the core, it uses pslibrary's PAW files with an added f projector. That projector was set by agreement with VASP, so a repeat in VASP isn't wholly independent. Our DFT code often warns that a k-mesh, which is shifted off Γ, lacks the crystal's symmetry. For 107 bulk crystals with that warning, the HSE06 gaps were within 0.1 eV of VASP's. Its effect on the slabs is untested.", "warnings": ["The 4f electrons of Gd are held in the core, as for a trivalent atom, by pslibrary's PAW files with an added f projector that was set by agreement with VASP.", "Nothing tests how far the two crystals would react in time, or whether this interface could be grown. Other faces, endings or oxygen contents can give very different values."], "caution": "Some of these results are doubtful; see the notes after them.", "substrate": {"formula": "GdAlO3", "space_group": "Pnma", "lattice_lengths_A": [5.278, 7.403, 5.214], "face": "(100)", "cells_in_the_ending": 1, "outer_planes_before_relaxing": "O₂, GdAl₂O₂ at 1.1 Å, Gd at 1.3 Å, O₂ at 2.3 Å", "on_the_relaxed_bare_face": "each element's outermost atom lies at a depth of 0.0 Å for O, 0.7 Å for Gd and 1.0 Å for Al", "hse06_gap_eV": 6.84, "r2scan_rvv10_gap_without_spin_orbit_coupling_eV": 5.81, "spin_orbit_coupling_included": true, "bare_ionisation_energy_eV": 7.83, "bare_electron_affinity_eV": 0.99}, "film": {"formula": "CaPtO3", "space_group": "Cmcm", "lattice_lengths_A": [3.142, 9.849, 7.357], "face": "(110)", "cells_in_the_ending": 1, "outer_planes_before_relaxing": "O₂, Ca at 0.4 Å, Pt₂O at 1.0 Å, O at 1.4 Å", "on_the_relaxed_bare_face": "each element's outermost atom lies at a depth of 0.0 Å for O, 0.4 Å for Ca and 1.1 Å for Pt", "note": "The lattice lengths are the unstrained crystal's, and the bare levels the strained film's.", "hse06_gap_eV": 3.11, "r2scan_rvv10_gap_without_spin_orbit_coupling_eV": 1.64, "spin_orbit_coupling_included": true, "bare_ionisation_energy_eV": 6.24, "bare_electron_affinity_eV": 3.13}, "fit": "1 cell of CaPtO₃(110) on 1 of GdAlO₃(100), with [1-10] along [001], in 38.6 Å² and 150 atoms; the film is strained by +0.9% and +0.6% in the plane and −0.2% along its normal", "values": {"valence_offset_eV": 0.94, "conduction_offset_eV": -2.78, "work_of_separation_J_per_m2": 3.88, "shortest_distance_across_A": 1.98, "interface_dipole_eV": -0.64, "alignment": "straddling (type I), with the lower conduction edge in CaPtO₃ and the higher valence edge in CaPtO₃"}, "standard_errors": {}, "definitions": {"valence_offset_eV": "The film's valence edge less the substrate's.", "conduction_offset_eV": "The film's conduction edge less the substrate's.", "work_of_separation_J_per_m2": "The energy to part the interface into two relaxed slabs, with the film still strained.", "shortest_distance_across_A": "The shortest distance between an atom of the substrate and one of the film.", "interface_dipole_eV": "How far joining raises the film's levels against the substrate's, from where a common vacuum level puts them."}, "search": ["the learned potential PET-MAD, with D3's dispersion, relaxed 32 placings of 2 pairs of endings, and has a work of separation of 4.00 J/m² for this one", "GdAlO₃ ends, before relaxing and in one cell of its face, in O₂, GdAl₂O₂ at 1.1 Å, Gd at 1.3 Å, O₂ at 2.3 Å", "CaPtO₃ ends, before relaxing and in one cell of its face, in O₂, Ca at 0.4 Å, Pt₂O at 1.0 Å, O at 1.4 Å", "the potential has no spin, and was given Y in place of Gd"], "other_endings": ["in the same DFT with CaPtO₃ ending in O, O at 0.8 Å, Ca at 1.1 Å, Pt₂O at 1.8 Å (the cut goes through a plane of O₂, and leaves it partly filled, with O), which ranks 0.18 J/m² behind: valence offset +0.96 eV, conduction offset −2.77 eV, dipole −0.63 eV and work of separation 3.88 J/m², with a bare ionisation energy of 6.24 eV for CaPtO₃ and O–Al nearest across (its joined cell's furthest atom, of O, moved 2.53 Å; less sure, for states deep in a bare slab's gap, a rearranged joined cell and a rearranged bare slab)"], "bonding": "shortest distance across 1.98 Å (O–Al, the film's atom first); contacts within 1.17 times their covalent radii and 0.7 Å of both atoms' shortest: O–Al 5.2 per nm² at 1.98 Å, Pt–O 5.2 per nm² at 2.03 Å, Ca–O 7.8 per nm² at 2.27–2.40 Å, O–Gd 7.8 per nm² at 2.33–2.48 Å", "structure": {"cell_A": [[5.214, 0.0, 0.0], [0.0, 7.403, 0.0], [0.0, 0.0, 56.0]], "symbols": "O O Gd O Al Al O Gd O O O O Gd O Al Al O Gd O O O O Gd O Al Al O Gd O O O O Gd O Al Al O Gd O O O O Gd O Al Al O Gd O O O O Gd O Al Al O Gd O O O O Gd O Al Al O Gd O O O O Ca O Pt Pt O Ca O O O O Ca O Pt Pt O Ca O O O O Ca O Pt Pt O Ca O O O O Ca O Pt Pt O Ca O O O O Ca O Pt Pt O Ca O O O O Ca O Pt Pt O Ca O O O O Ca O Pt Pt O Ca O O O O Ca O Pt Pt O Ca O O", "substrate_atoms": 70, "positions_from_the_learned_potential_A": [[3.56, 3.58, 7.23], [3.56, 0.12, 7.23], [2.77, 5.55, 7.91], [0.44, 1.85, 7.96], [5.09, 0.09, 8.23], [5.09, 3.61, 8.23], [4.98, 5.55, 8.18], [2.64, 1.85, 8.29], [1.51, 4.0, 9.17], [1.51, 7.11, 9.17], [4.16, 3.39, 9.77], [4.16, 0.31, 9.77], [0.11, 5.55, 10.51], [2.17, 1.85, 10.67], [2.6, 0.01, 10.76], [2.6, 3.69, 10.76], [3.03, 5.55, 10.84], [5.17, 1.85, 11.07], [1.1, 4.01, 11.88], [1.1, 7.09, 11.88], [3.68, 3.39, 12.33], [3.68, 0.32, 12.33], [2.56, 5.55, 13.2], [0.4, 1.85, 13.33], [0.0, 0.0, 13.41], [0.0, 3.7, 13.41], [4.82, 5.55, 13.5], [2.66, 1.85, 13.63], [1.49, 4.0, 14.54], [1.49, 7.1, 14.54], [4.1, 3.4, 14.92], [4.1, 0.3, 14.92], [0.05, 5.55, 15.84], [2.21, 1.85, 15.97], [2.61, 0.0, 16.05], [2.61, 3.7, 16.05], [3.0, 5.55, 16.14], [5.16, 1.85, 16.27], [1.12, 4.0, 17.18], [1.12, 7.1, 17.18], [3.73, 3.4, 17.56], [3.73, 0.3, 17.56], [2.56, 5.55, 18.48], [0.4, 1.85, 18.61], [0.0, 0.0, 18.69], [0.0, 3.7, 18.69], [4.82, 5.55, 18.77], [2.66, 1.85, 18.91], [1.52, 4.02, 19.78], [1.52, 7.08, 19.78], [4.12, 3.38, 20.21], [4.12, 0.32, 20.21], [0.06, 5.55, 21.09], [2.17, 1.85, 21.16], [2.6, 0.02, 21.32], [2.6, 3.68, 21.32], [3.04, 5.55, 21.39], [5.16, 1.85, 21.57], [1.08, 4.02, 22.4], [1.08, 7.09, 22.4], [3.68, 3.37, 22.86], [3.68, 0.33, 22.86], [2.59, 5.55, 23.63], [0.43, 1.85, 23.8], [5.2, 0.02, 23.96], [5.2, 3.68, 23.96], [4.78, 5.55, 23.99], [2.68, 1.85, 24.3], [1.59, 4.04, 24.97], [1.59, 7.06, 24.97], [4.42, 3.87, 48.77], [4.42, 7.25, 48.77], [3.29, 1.86, 48.35], [1.32, 5.56, 48.06], [0.69, 7.37, 47.61], [0.69, 3.75, 47.61], [0.04, 1.86, 47.32], [3.45, 5.56, 47.36], [2.58, 3.39, 46.59], [2.59, 0.32, 46.58], [0.28, 3.99, 45.68], [0.28, 7.11, 45.68], [4.26, 1.85, 45.33], [2.72, 5.55, 45.02], [1.98, 7.4, 44.66], [1.98, 3.7, 44.67], [1.21, 1.85, 44.4], [4.75, 5.55, 43.98], [3.69, 3.38, 43.56], [3.69, 0.32, 43.56], [1.24, 4.02, 42.78], [1.24, 7.08, 42.78], [0.09, 1.85, 42.42], [3.72, 5.55, 41.92], [2.95, 7.4, 41.67], [2.95, 3.7, 41.68], [2.17, 1.85, 41.43], [0.58, 5.55, 40.93], [4.65, 3.38, 40.57], [4.65, 0.32, 40.57], [2.21, 4.02, 39.79], [2.21, 7.08, 39.79], [1.06, 1.85, 39.43], [4.69, 5.55, 38.93], [3.91, 7.4, 38.69], [3.91, 3.7, 38.69], [3.13, 1.85, 38.45], [1.55, 5.55, 37.95], [0.4, 3.38, 37.59], [0.4, 0.32, 37.59], [3.17, 4.02, 36.81], [3.17, 7.08, 36.8], [2.02, 1.85, 36.44], [0.43, 5.55, 35.94], [4.87, 7.4, 35.7], [4.87, 3.7, 35.7], [4.1, 1.85, 35.46], [2.51, 5.55, 34.96], [1.36, 3.38, 34.6], [1.36, 0.32, 34.6], [4.13, 4.02, 33.82], [4.13, 7.08, 33.82], [2.98, 1.85, 33.46], [1.4, 5.55, 32.96], [0.62, 7.4, 32.72], [0.62, 3.7, 32.72], [5.06, 1.85, 32.48], [3.47, 5.55, 31.97], [2.32, 3.38, 31.62], [2.32, 0.32, 31.61], [5.11, 4.03, 30.83], [5.11, 7.07, 30.83], [3.99, 1.85, 30.43], [2.36, 5.55, 29.98], [1.59, 0.01, 29.74], [1.59, 3.69, 29.74], [0.83, 1.85, 29.42], [4.42, 5.55, 29.04], [3.29, 3.38, 28.61], [3.29, 0.32, 28.61], [0.84, 4.04, 27.88], [0.84, 7.07, 27.88], [4.97, 1.85, 27.29], [3.28, 5.55, 26.98], [2.52, 7.39, 26.77], [2.51, 3.72, 26.77], [1.85, 1.85, 26.42], [0.16, 5.55, 26.19], [4.16, 3.33, 25.58], [4.16, 0.38, 25.58]], "relaxed_positions_A": [[3.56, 3.58, 7.23], [3.56, 0.12, 7.23], [2.77, 5.55, 7.91], [0.44, 1.85, 7.96], [5.09, 0.09, 8.23], [5.09, 3.61, 8.23], [4.98, 5.55, 8.18], [2.64, 1.85, 8.29], [1.51, 4.0, 9.17], [1.51, 7.11, 9.17], [4.16, 3.39, 9.77], [4.16, 0.31, 9.77], [0.11, 5.55, 10.51], [2.17, 1.85, 10.67], [2.6, 0.01, 10.76], [2.6, 3.69, 10.76], [3.03, 5.55, 10.84], [5.17, 1.85, 11.07], [1.1, 4.01, 11.88], [1.1, 7.09, 11.88], [3.68, 3.39, 12.33], [3.68, 0.32, 12.33], [2.56, 5.55, 13.2], [0.4, 1.85, 13.33], [0.0, 0.0, 13.41], [0.0, 3.7, 13.41], [4.82, 5.55, 13.5], [2.66, 1.85, 13.63], [1.49, 4.0, 14.54], [1.49, 7.1, 14.54], [4.1, 3.4, 14.92], [4.1, 0.3, 14.92], [0.05, 5.55, 15.84], [2.21, 1.85, 15.97], [2.61, 0.0, 16.05], [2.61, 3.7, 16.05], [3.0, 5.55, 16.14], [5.16, 1.85, 16.27], [1.12, 4.0, 17.18], [1.12, 7.1, 17.18], [3.73, 3.4, 17.56], [3.73, 0.3, 17.56], [2.56, 5.55, 18.48], [0.4, 1.85, 18.61], [0.0, 0.0, 18.69], [0.0, 3.7, 18.69], [4.82, 5.55, 18.77], [2.66, 1.85, 18.91], [1.49, 4.0, 19.82], [1.49, 7.11, 19.82], [4.1, 3.4, 20.21], [4.1, 0.3, 20.21], [0.05, 5.55, 21.11], [2.22, 1.85, 21.24], [2.6, 0.02, 21.33], [2.6, 3.68, 21.33], [3.0, 5.55, 21.38], [5.17, 1.85, 21.56], [1.11, 4.0, 22.46], [1.11, 7.11, 22.46], [3.71, 3.41, 22.88], [3.71, 0.29, 22.88], [2.59, 5.55, 23.66], [0.39, 1.85, 23.86], [5.21, 0.02, 23.99], [5.21, 3.68, 23.99], [4.82, 5.55, 24.02], [2.68, 1.85, 24.29], [1.58, 4.04, 25.04], [1.58, 7.07, 25.04], [4.44, 3.87, 48.8], [4.44, 7.25, 48.8], [3.31, 1.86, 48.38], [1.34, 5.56, 48.09], [0.71, 7.37, 47.63], [0.71, 3.75, 47.63], [0.05, 1.86, 47.35], [3.47, 5.56, 47.39], [2.6, 3.39, 46.61], [2.6, 0.32, 46.61], [0.3, 3.99, 45.71], [0.3, 7.11, 45.71], [4.28, 1.85, 45.36], [2.74, 5.55, 45.05], [2.0, 7.4, 44.69], [2.0, 3.7, 44.69], [1.23, 1.85, 44.42], [4.77, 5.55, 44.0], [3.7, 3.38, 43.59], [3.7, 0.32, 43.58], [1.26, 4.02, 42.8], [1.26, 7.08, 42.8], [0.11, 1.85, 42.44], [3.74, 5.55, 41.94], [2.96, 7.4, 41.7], [2.96, 3.7, 41.7], [2.19, 1.85, 41.46], [0.6, 5.55, 40.96], [4.67, 3.38, 40.6], [4.67, 0.32, 40.6], [2.22, 4.02, 39.82], [2.22, 7.08, 39.82], [1.07, 1.85, 39.46], [4.7, 5.55, 38.96], [3.93, 7.4, 38.71], [3.93, 3.7, 38.72], [3.15, 1.85, 38.47], [1.56, 5.55, 37.97], [0.41, 3.38, 37.61], [0.41, 0.32, 37.61], [3.19, 4.02, 36.83], [3.19, 7.08, 36.83], [2.04, 1.85, 36.47], [0.45, 5.55, 35.97], [4.89, 7.4, 35.73], [4.89, 3.7, 35.73], [4.11, 1.85, 35.49], [2.53, 5.55, 34.99], [1.38, 3.38, 34.63], [1.38, 0.32, 34.63], [4.15, 4.02, 33.85], [4.15, 7.08, 33.84], [3.0, 1.85, 33.48], [1.41, 5.55, 32.98], [0.64, 7.4, 32.74], [0.64, 3.7, 32.74], [5.08, 1.85, 32.5], [3.49, 5.55, 32.0], [2.34, 3.38, 31.64], [2.34, 0.32, 31.64], [5.12, 4.04, 30.87], [5.12, 7.06, 30.87], [3.99, 1.85, 30.46], [2.37, 5.55, 30.02], [1.6, 0.01, 29.77], [1.6, 3.7, 29.77], [0.83, 1.85, 29.46], [4.42, 5.55, 29.07], [3.3, 3.37, 28.66], [3.3, 0.33, 28.66], [0.84, 4.04, 27.93], [0.84, 7.06, 27.93], [4.96, 1.85, 27.33], [3.26, 5.55, 27.03], [2.51, 7.39, 26.81], [2.51, 3.71, 26.81], [1.84, 1.85, 26.46], [0.16, 5.55, 26.23], [4.15, 3.33, 25.63], [4.15, 0.37, 25.63]], "largest_force_eV_per_A": 0.02}, "notes_on_the_results": {"warnings": ["Alone, the slab of CaPtO₃ has states deep in its gap, as a face that isn't fully reconstructed does. Its bare levels, the dipole and the work may therefore be far from a real surface's, and so may the line-up where the crystals hardly bond."]}, "run_times": ["structure search with the learned potential PET-MAD and D3 (150 atoms): 435 s on 16 vCPUs (AMD EPYC).", "r²SCAN+rVV10 potentials and edges of a bulk crystal in our DFT code (20 atoms): 5 s on 16 vCPUs (AMD EPYC).", "HSE06 band edges of a bulk crystal in our DFT code (20 atoms): 28 s on 16 vCPUs (AMD EPYC).", "r²SCAN+rVV10 potentials and edges of a bulk crystal in our DFT code (10 atoms): 5 s on 16 vCPUs (AMD EPYC).", "HSE06 band edges of a bulk crystal in our DFT code (10 atoms): 6 s on 16 vCPUs (AMD EPYC).", "r²SCAN+rVV10 relaxation of a slab in our DFT code, 3 runs (70 to 150 atoms): 84 to 2,511 s each on 16 vCPUs (AMD EPYC, Intel Xeon).", "r²SCAN+rVV10 single point of a slab in our DFT code, 3 runs (70 to 150 atoms): 59 to 1,482 s each on 16 vCPUs (AMD EPYC, Intel Xeon).", "r²SCAN+rVV10 relaxation of a slab in our DFT code, 2 runs (80 atoms): 96 to 194 s each on 16 vCPUs (Intel Xeon).", "r²SCAN+rVV10 single point of a slab in our DFT code, 2 runs (80 atoms): 89 to 188 s each on 16 vCPUs (Intel Xeon)."]}